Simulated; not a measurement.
{"series": "Selective deposition: Hf(NMe₂)₄ [tetrakis(dimethylamido)hafnium] on a layer of SiMe₃(OMe) [methoxytrimethylsilane] on each surface", "what_changes": "the surface", "about": "These values are gathered from the members' own records, and the series may have further members that aren't given here. A pair of members is compared in the methods that have both. The methods disagree on it if two put it in opposite orders, each by more than any stated margin, and it's otherwise too close to tell if one is within that margin. Signs are counted likewise. A percentage is null where the mean size is within the margin. Agreement between methods doesn't show that they're right.", "quantities": [{"quantity": "the whole precursor's adsorption energy on the full layer, in eV", "methods_and_checks": ["Plane-wave PAW DFT on slabs in the DFT code. Learned potentials proposed the structures, r²SCAN+rVV10 converged them, and any other method is a single point on those. Energies have no zero-point terms. Each member has the fastest of its searched reactions, by transition-state theory at 250 °C and 10 Pa, so the sort can change along the series. A product can fall back until its by-product leaves, or until a further step uses it up, which is assumed to take a second. An H atom that splits off an arriving molecule on a metal is assumed not to return. The layer is one packing in a small periodic cell, on an ideal slab, and a missing molecule repeats in every cell. A real layer has a range of gaps, and boundaries and dirt, and can spread aside to make room. A co-reactant can also change it, as by hydrolysing a silane's remaining ligands. So these numbers don't say whether a real film grows. No barrier in a layer has been checked against a measurement. Forty cases on layers were searched again, from another seed and with twice the effort. In r²SCAN+rVV10, 76 bound states moved by 0.06 eV on average (5% of the binding), and three were lower by 0.2 to 0.9 eV. 126 reactions' tops moved by 0.15 eV (13% of their mean distance from the gas's level): 12 were lower by 0.2 to 1.3 eV, and 14 higher by 0.2 to 1.0. So the fastest rate at 250 °C moved over a hundredfold on 17 of 75 faces. Both searches share their potentials and their rules for sites, and can miss the same path. These are calculated steps on ideal slabs, and no forecast of whether or where a film grows, even where the methods agree. A rule that we built on such steps called 22 of 50 published cases of selective deposition rightly (44%), where always saying “no selectivity” gets 25."], "members": [{"member": "amorphous HfO₂ with 6.7 OH per nm²", "r²SCAN+rVV10": -0.89, "rev-vdW-DF2": -0.7, "optB88-vdW": -1.17, "HSE06-D3(BJ)": -1.02, "ωB97M-V": -1.05}, {"member": "bare Ru(0001)", "r²SCAN+rVV10": -0.74, "rev-vdW-DF2": -0.6, "optB88-vdW": -0.89}, {"member": "bare W(110)", "r²SCAN+rVV10": -0.66, "rev-vdW-DF2": -0.51, "optB88-vdW": -0.8}], "agreement": {"margin": 0.1, "all methods": {"on_each_member's_sign": {"agree": 3, "disagree": 0}, "on_each_pair's_order": {"agree": 1, "disagree": 0, "too_close_to_tell": 2}}, "rev-vdW-DF2 against r²SCAN+rVV10": {"on_each_member's_sign": {"agree": 3, "disagree": 0}, "on_each_pair's_order": {"agree": 1, "disagree": 0, "too_close_to_tell": 2}, "mean_difference": 0.16, "mean_absolute_difference_as_percent_of_the_mean_size": 21.0, "mean_absolute_difference_in_changes_between_members_as_percent_of_their_mean_size": 21.7}, "optB88-vdW against r²SCAN+rVV10": {"on_each_member's_sign": {"agree": 3, "disagree": 0}, "on_each_pair's_order": {"agree": 2, "disagree": 0, "too_close_to_tell": 1}, "mean_difference": -0.19, "mean_absolute_difference_as_percent_of_the_mean_size": 24.9, "mean_absolute_difference_in_changes_between_members_as_percent_of_their_mean_size": 60.9}}}, {"quantity": "the energy of the fastest reaction's top on the full layer, from the reactants, in eV", "methods_and_checks": ["Plane-wave PAW DFT on slabs in the DFT code. Learned potentials proposed the structures, r²SCAN+rVV10 converged them, and any other method is a single point on those. Energies have no zero-point terms. Each member has the fastest of its searched reactions, by transition-state theory at 250 °C and 10 Pa, so the sort can change along the series. A product can fall back until its by-product leaves, or until a further step uses it up, which is assumed to take a second. An H atom that splits off an arriving molecule on a metal is assumed not to return. The layer is one packing in a small periodic cell, on an ideal slab, and a missing molecule repeats in every cell. A real layer has a range of gaps, and boundaries and dirt, and can spread aside to make room. A co-reactant can also change it, as by hydrolysing a silane's remaining ligands. So these numbers don't say whether a real film grows. No barrier in a layer has been checked against a measurement. Forty cases on layers were searched again, from another seed and with twice the effort. In r²SCAN+rVV10, 76 bound states moved by 0.06 eV on average (5% of the binding), and three were lower by 0.2 to 0.9 eV. 126 reactions' tops moved by 0.15 eV (13% of their mean distance from the gas's level): 12 were lower by 0.2 to 1.3 eV, and 14 higher by 0.2 to 1.0. So the fastest rate at 250 °C moved over a hundredfold on 17 of 75 faces. Both searches share their potentials and their rules for sites, and can miss the same path. These are calculated steps on ideal slabs, and no forecast of whether or where a film grows, even where the methods agree. A rule that we built on such steps called 22 of 50 published cases of selective deposition rightly (44%), where always saying “no selectivity” gets 25."], "members": [{"member": "amorphous HfO₂ with 6.7 OH per nm²", "note": "Hf(NMe₂)₄ → HfC₈H₂₄N₄(H)*, with what it took from the face in brackets. Its product has a HfC₈H₂₅N₄ with no bond to the face or the layer. Whether that would stay wasn't calculated.", "r²SCAN+rVV10": -0.59, "rev-vdW-DF2": -0.32, "optB88-vdW": -0.79, "HSE06-D3(BJ)": -0.59, "ωB97M-V": -0.62}, {"member": "bare Ru(0001)", "note": "Hf(NMe₂)₄ → C₈H₂₃HfN₄* + H*, by C–H scission.", "r²SCAN+rVV10": 0.18, "rev-vdW-DF2": 0.47, "optB88-vdW": 0.13}, {"member": "bare W(110)", "note": "Hf(NMe₂)₄ → C₈H₂₃HfN₄* + H*, by C–H scission.", "r²SCAN+rVV10": 0.52, "rev-vdW-DF2": 0.9, "optB88-vdW": 0.64}], "agreement": {"margin": 0.1, "all methods": {"on_each_member's_sign": {"agree": 3, "disagree": 0}, "on_each_pair's_order": {"agree": 3, "disagree": 0}}, "rev-vdW-DF2 against r²SCAN+rVV10": {"on_each_member's_sign": {"agree": 3, "disagree": 0}, "on_each_pair's_order": {"agree": 3, "disagree": 0}, "mean_difference": 0.313, "mean_absolute_difference_as_percent_of_the_mean_size": 72.9, "mean_absolute_difference_in_changes_between_members_as_percent_of_their_mean_size": 9.9}, "optB88-vdW against r²SCAN+rVV10": {"on_each_member's_sign": {"agree": 3, "disagree": 0}, "on_each_pair's_order": {"agree": 3, "disagree": 0}, "mean_difference": -0.0433, "mean_absolute_difference_as_percent_of_the_mean_size": 28.7, "mean_absolute_difference_in_changes_between_members_as_percent_of_their_mean_size": 28.8}}}, {"quantity": "the whole precursor's adsorption energy on the layer with one molecule missing, in eV", "methods_and_checks": ["Plane-wave PAW DFT on slabs in the DFT code. Learned potentials proposed the structures, r²SCAN+rVV10 converged them, and any other method is a single point on those. Energies have no zero-point terms. Each member has the fastest of its searched reactions, by transition-state theory at 250 °C and 10 Pa, so the sort can change along the series. A product can fall back until its by-product leaves, or until a further step uses it up, which is assumed to take a second. An H atom that splits off an arriving molecule on a metal is assumed not to return. The layer is one packing in a small periodic cell, on an ideal slab, and a missing molecule repeats in every cell. A real layer has a range of gaps, and boundaries and dirt, and can spread aside to make room. A co-reactant can also change it, as by hydrolysing a silane's remaining ligands. So these numbers don't say whether a real film grows. No barrier in a layer has been checked against a measurement. Forty cases on layers were searched again, from another seed and with twice the effort. In r²SCAN+rVV10, 76 bound states moved by 0.06 eV on average (5% of the binding), and three were lower by 0.2 to 0.9 eV. 126 reactions' tops moved by 0.15 eV (13% of their mean distance from the gas's level): 12 were lower by 0.2 to 1.3 eV, and 14 higher by 0.2 to 1.0. So the fastest rate at 250 °C moved over a hundredfold on 17 of 75 faces. Both searches share their potentials and their rules for sites, and can miss the same path. These are calculated steps on ideal slabs, and no forecast of whether or where a film grows, even where the methods agree. A rule that we built on such steps called 22 of 50 published cases of selective deposition rightly (44%), where always saying “no selectivity” gets 25."], "members": [{"member": "amorphous HfO₂ with 6.7 OH per nm²", "r²SCAN+rVV10": -1.01, "rev-vdW-DF2": -0.83, "optB88-vdW": -1.26, "HSE06-D3(BJ)": -1.19, "ωB97M-V": -1.13}, {"member": "bare Ru(0001)", "r²SCAN+rVV10": -1.67, "rev-vdW-DF2": -0.93, "optB88-vdW": -1.13}, {"member": "bare W(110)", "r²SCAN+rVV10": -1.06, "rev-vdW-DF2": -0.9, "optB88-vdW": -1.25}], "agreement": {"margin": 0.1, "all methods": {"on_each_member's_sign": {"agree": 3, "disagree": 0}, "on_each_pair's_order": {"agree": 0, "disagree": 2, "too_close_to_tell": 1}}, "rev-vdW-DF2 against r²SCAN+rVV10": {"on_each_member's_sign": {"agree": 3, "disagree": 0}, "on_each_pair's_order": {"agree": 0, "disagree": 0, "too_close_to_tell": 3}, "mean_difference": 0.36, "mean_absolute_difference_as_percent_of_the_mean_size": 28.9, "mean_absolute_difference_in_changes_between_members_as_percent_of_their_mean_size": 87.9}, "optB88-vdW against r²SCAN+rVV10": {"on_each_member's_sign": {"agree": 3, "disagree": 0}, "on_each_pair's_order": {"agree": 0, "disagree": 2, "too_close_to_tell": 1}, "mean_difference": 0.0333, "mean_absolute_difference_as_percent_of_the_mean_size": 26.2, "mean_absolute_difference_in_changes_between_members_as_percent_of_their_mean_size": 119.7}}}, {"quantity": "the energy of the fastest reaction's top on the layer with one molecule missing, from the reactants, in eV", "methods_and_checks": ["Plane-wave PAW DFT on slabs in the DFT code. Learned potentials proposed the structures, r²SCAN+rVV10 converged them, and any other method is a single point on those. Energies have no zero-point terms. Each member has the fastest of its searched reactions, by transition-state theory at 250 °C and 10 Pa, so the sort can change along the series. A product can fall back until its by-product leaves, or until a further step uses it up, which is assumed to take a second. An H atom that splits off an arriving molecule on a metal is assumed not to return. The layer is one packing in a small periodic cell, on an ideal slab, and a missing molecule repeats in every cell. A real layer has a range of gaps, and boundaries and dirt, and can spread aside to make room. A co-reactant can also change it, as by hydrolysing a silane's remaining ligands. So these numbers don't say whether a real film grows. No barrier in a layer has been checked against a measurement. Forty cases on layers were searched again, from another seed and with twice the effort. In r²SCAN+rVV10, 76 bound states moved by 0.06 eV on average (5% of the binding), and three were lower by 0.2 to 0.9 eV. 126 reactions' tops moved by 0.15 eV (13% of their mean distance from the gas's level): 12 were lower by 0.2 to 1.3 eV, and 14 higher by 0.2 to 1.0. So the fastest rate at 250 °C moved over a hundredfold on 17 of 75 faces. Both searches share their potentials and their rules for sites, and can miss the same path. These are calculated steps on ideal slabs, and no forecast of whether or where a film grows, even where the methods agree. A rule that we built on such steps called 22 of 50 published cases of selective deposition rightly (44%), where always saying “no selectivity” gets 25."], "members": [{"member": "amorphous HfO₂ with 6.7 OH per nm²", "note": "O–H* + Hf(NMe₂)₄ → O–Hf(NMe₂)₃* + HNMe₂. Its top is a constrained structure, and no saddle.", "rev-vdW-DF2": -0.61, "optB88-vdW": -1.1, "HSE06-D3(BJ)": -1.22, "ωB97M-V": -1.36}, {"member": "bare Ru(0001)", "note": "Hf(NMe₂)₄ → C₈H₂₃HfN₄* + H*, by C–H scission. Somewhere on its path inhibitors have moved across the face, with no barrier calculated for that.", "r²SCAN+rVV10": -1.37, "rev-vdW-DF2": -0.66, "optB88-vdW": -0.69}, {"member": "bare W(110)", "note": "Hf(NMe₂)₄ → C₈H₂₃HfN₄* + H*, by C–H scission.", "r²SCAN+rVV10": -0.53, "rev-vdW-DF2": -0.22, "optB88-vdW": -0.44}]}]}